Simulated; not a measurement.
{"formula": "Mg2(OH)3Cl", "space_group": "Pnma", "property": "effective masses", "method": {"name": "r²SCAN without spin–orbit coupling or phonons, as the bare bands' conductivity masses, averaged over each edge's carriers at 300 K", "program": "The DFT code and BoltzTraP2 26.3.1", "known_error": "We have no test on bands as narrow as its holes', whose masses depend strongly on the functional, and whose real carriers often hop as small polarons, while in our tests the electrons' masses of 12 semiconductors were 8% off HSE06's."}, "notes": ["A carrier's mass is the harmonic mean over directions.", "The distance to the next band is the least at one k-point, among the states within 0.1 eV of the edge.", "The remaining notes are on the crystal's structure and ground state.", "The gap in r²SCAN is typically 20 to 30% too narrow, by our tests."], "structure": {"cell": {"a": 6.229, "b": 6.881, "c": 9.184}, "sites": [["Mg", "4a", 0, 0, 0], ["Mg", "4c", 0.2027, 0.25, 0.2433], ["O", "4c", 0.1793, 0.25, 0.0182], ["O", "8d", 0.0498, 0.5561, 0.7833], ["H", "4c", 0.3161, 0.25, 0.9694], ["H", "8d", 0.066, 0.0553, 0.7208], ["Cl", "4c", 0.1864, 0.25, 0.5361]], "relaxed_in": "r²SCAN", "starting_structure": "a guess, made by putting other elements into another crystal's structure, and relaxing or resizing it with learned potentials"}, "values": {"electron_mass_mₑ": 0.44, "electron_masses_by_direction_mₑ": {"along c": 0.43, "along a": 0.44, "along b": 0.45}, "electron_density_of_states_mass_mₑ": 0.43, "effective_density_of_conduction_states_at_300_K_per_cm3": 7.2e+18, "conduction_bottom_at": "Γ", "distance_to_the_next_conduction_band_eV": 1.85, "hole_mass_mₑ": 5.6, "hole_masses_by_direction_mₑ": {"along a": 2.2, "along c": 21, "along b": 33}, "hole_density_of_states_mass_mₑ": 11, "effective_density_of_valence_states_at_300_K_per_cm3": 9.1e+20, "valence_top_at": "Γ", "distance_to_the_next_valence_band_eV": 0.0}, "ground_state": {"method": "r²SCAN", "program": "dft", "energy_above_hull_meV_per_atom": 0, "magnetic_order": "none"}, "run_times": {"this_property": ["r²SCAN single point with band energies, 5 runs (36 atoms, 24 k-points): from 11 s (bands at 36 k-points) to 40 s (bands at 320 k-points) on 16 vCPUs (Intel Xeon), summing to 2.4 min.", "BoltzTraP2, band interpolation and Boltzmann transport (36 atoms, 15 bands, 320 irreducible k-points): 7 s on 4 vCPUs (AMD EPYC).", "Together these used 38 vCPU-minutes."]}}